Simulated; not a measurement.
{"material": "Pnna GeAsSe(001) on Pnma GeSe(100)", "family": "junctions of semiconductors and insulators", "design": {"substrate": "GeSe", "film": "GeAsSe", "fit": 1}, "method": "One abrupt interface between two stoichiometric slabs in vacuum, at 0 K, with the film strained to the substrate. Each crystal was relaxed beforehand in r²SCAN+rVV10 in VASP. The learned potential PET-MAD ranked its faces and endings, and with D3 chose the arrangement, and but for a ferromagnet set the film's thinning and inner displacements and each slab's far face, which DFT holds as they are. r²SCAN+rVV10 in our DFT code (PAW, 480 eV, dipole correction) relaxed up to 6 Å on each side of the interface, and the same atoms of each slab alone, for up to three pairs of endings. The values are those of the pair with the highest work of separation less what its two cuts cost in the potential. Band edges are those of the unstrained bulk crystals in HSE06, plus any spin–orbit shift from r²SCAN in VASP, lined up by the atoms' potentials in each slab's middle, and followed to the interface along any field there.", "check_against_measurements": {"summary": "The valence offsets were compared with published measurements on 103 pairs, whatever face was measured, and the conduction offsets on 40, many of them derived from measured gaps. They were 0.91 and 0.93 eV off (root mean square). Half of the valence offsets were within 0.38 eV, but 19 missed by over 1 eV, and the worst by 3.9 eV. Sorted afterwards, those with a face that is said to be made neutral by a partly filled plane, or with a warning of a field, did no better than predicting no change, and those with a gap of over 6 eV were about 1.2 eV off. The work and the dipole are unchecked. About a fifth of the library was added after this comparison: most of its magnets, ordered alloys and semimetals, every crystal of over 24 atoms, and those with Pr, Nd or a noble gas.", "properties": {"valence offset": {"bar": "missed, with a mean error in a change of 0.92 eV, against a bar of 0.35 and 1.76 for predicting no change", "least_change_taken_as_resolved": "0.95 eV"}, "conduction offset": {"bar": "missed, with a mean error in a change of 0.70 eV, against a bar of 0.35 and 1.42 for predicting no change", "least_change_taken_as_resolved": "0.95 eV"}}}, "warnings": ["Nothing tests whether the two crystals would react, or whether this interface could be grown. Other faces, endings or oxygen contents can give very different values."], "substrate": {"formula": "GeSe", "space_group": "Pnma", "lattice_lengths_A": [10.904, 3.785, 4.571], "face": "(100)", "cells_in_the_ending": 1, "outer_planes_before_relaxing": "GeSe, GeSe at 2.6 Å", "hse06_gap_eV": 1.33, "spin_orbit_coupling_included": true, "bare_ionisation_energy_eV": 4.97, "bare_electron_affinity_eV": 3.63}, "film": {"formula": "GeAsSe", "space_group": "Pnna", "lattice_lengths_A": [5.091, 10.189, 11.843], "face": "(001)", "cells_in_the_ending": 1, "outer_planes_before_relaxing": "As₂Se₂, Ge₃ at 1.6 Å, Ge at 1.8 Å", "hse06_gap_eV": 2.28, "spin_orbit_coupling_included": true, "bare_ionisation_energy_eV": 6.03, "bare_electron_affinity_eV": 3.75}, "fit": "2 cells of GeAsSe(001) on 6 of GeSe(100), with [100] along [012], in 103.8 Å² and 216 atoms; the film is strained by +4.3% and −4.0% in the plane and +0.5% along its normal", "values": {"valence_offset_eV": -1.09, "conduction_offset_eV": -0.14, "work_of_separation_J_per_m2": 0.29, "shortest_distance_across_A": 3.29, "interface_dipole_eV": -0.02, "alignment": "between types I and II, as the two conduction edges are nearly level"}, "standard_errors": {}, "definitions": {"valence_offset_eV": "The film's valence edge less the substrate's.", "conduction_offset_eV": "The film's conduction edge less the substrate's.", "work_of_separation_J_per_m2": "The energy to part the interface into two relaxed slabs, with the film still strained.", "shortest_distance_across_A": "The shortest distance between an atom of the substrate and one of the film.", "interface_dipole_eV": "How far joining raises the film's levels against the substrate's, from where a common vacuum level puts them."}, "search": ["the learned potential PET-MAD, with D3's dispersion, relaxed 32 placings, and has a work of separation of 0.29 J/m² for this one", "GeSe ends, before relaxing and in one cell of its face, in GeSe, GeSe at 2.6 Å", "GeAsSe ends, before relaxing and in one cell of its face, in As₂Se₂, Ge₃ at 1.6 Å, Ge at 1.8 Å"], "other_endings": [], "bonding": "shortest distance across 3.29 Å (Se–Ge, the film's atom first); contacts within 1.17 times their covalent radii and 0.7 Å of both atoms' shortest: none", "structure": {"cell_A": [[3.785, 9.142, 0.0], [-11.356, 0.0, 0.0], [0.0, 0.0, 64.0]], "symbols": "Ge Se Se Ge Ge Se Se Ge Ge Se Se Ge Ge Se Se Ge Ge Se Se Ge Ge Se Se Ge Ge Se Se Ge Ge Se Se Ge Ge Se Se Ge Ge Se Se Ge Ge Se Se Ge Ge Se Se Ge Ge Se Se Ge Ge Se Se Ge Ge Se Se Ge Ge Se Se Ge Ge Se Se Ge Ge Se Se Ge Ge Se Se Ge Ge Se Se Ge Ge Se Se Ge Ge Se Se Ge Ge Se Se Ge Ge Se Se Ge Ge Se Se Ge Ge Se Se Ge Ge Se Se Ge Ge Se Se Ge Ge Se Se Ge Ge Se Se Ge Se Se As As Ge Ge Ge Ge As As Se Se Se Se As As Ge Ge Ge Ge As As Se Se Se Se As As Ge Ge Ge Ge As As Se Se Se Se As As Ge Ge Ge Ge As As Se Se Se Se As As Ge Ge Ge Ge As As Se Se Se Se As As Ge Ge Ge Ge As As Se Se Se Se As As Ge Ge Ge Ge As As Se Se Se Se As As Ge Ge Ge Ge As As Se Se", "substrate_atoms": 120, "positions_from_the_learned_potential_A": [[-4.74, 2.82, 7.39], [-6.63, 4.54, 7.6], [-4.73, 2.26, 9.86], [-6.63, 0.55, 10.07], [-4.73, 4.04, 12.9], [-6.62, 2.34, 13.17], [-4.73, 0.05, 15.4], [-6.62, 1.75, 15.67], [-4.73, 2.82, 18.35], [-6.62, 4.52, 18.62], [-4.73, 2.23, 20.85], [-6.62, 0.53, 21.12], [-4.73, 4.04, 23.81], [-6.62, 2.34, 24.07], [-4.73, 0.05, 26.3], [-6.62, 1.75, 26.57], [-4.73, 2.82, 29.45], [-6.62, 4.54, 29.63], [-4.71, 2.25, 31.94], [-6.63, 0.54, 32.12], [-4.74, 7.39, 7.39], [-6.63, 9.11, 7.6], [-4.73, 6.83, 9.86], [-6.63, 5.12, 10.07], [-4.73, 8.61, 12.9], [-6.62, 6.91, 13.17], [-4.73, 4.62, 15.4], [-6.62, 6.33, 15.67], [-4.73, 7.39, 18.35], [-6.62, 9.09, 18.62], [-4.73, 6.81, 20.85], [-6.62, 5.1, 21.12], [-4.73, 8.61, 23.81], [-6.62, 6.91, 24.07], [-4.73, 4.62, 26.3], [-6.62, 6.33, 26.57], [-4.71, 7.42, 29.34], [-6.61, 9.12, 29.56], [-4.71, 6.84, 31.81], [-6.62, 5.16, 32.1], [-0.95, 2.82, 7.39], [-2.84, 4.54, 7.6], [-0.95, 2.26, 9.86], [-2.84, 0.55, 10.07], [-0.95, 4.04, 12.9], [-2.84, 2.34, 13.17], [-0.95, 0.05, 15.4], [-2.84, 1.75, 15.67], [-0.95, 2.82, 18.35], [-2.84, 4.52, 18.62], [-0.95, 2.23, 20.85], [-2.84, 0.53, 21.12], [-0.95, 4.04, 23.81], [-2.84, 2.34, 24.07], [-0.95, 0.05, 26.3], [-2.84, 1.75, 26.57], [-0.93, 2.81, 29.44], [-2.82, 4.53, 29.6], [-0.93, 2.24, 31.94], [-2.82, 0.5, 32.07], [-0.95, 7.39, 7.39], [-2.84, 9.11, 7.6], [-0.95, 6.83, 9.86], [-2.84, 5.12, 10.07], [-0.95, 8.61, 12.9], [-2.84, 6.91, 13.17], [-0.95, 4.62, 15.4], [-2.84, 6.33, 15.67], [-0.95, 7.39, 18.35], [-2.84, 9.09, 18.62], [-0.95, 6.81, 20.85], [-2.84, 5.1, 21.12], [-0.95, 8.61, 23.81], [-2.84, 6.91, 24.07], [-0.95, 4.62, 26.3], [-2.84, 6.33, 26.57], [-0.93, 7.41, 29.42], [-2.82, 9.13, 29.62], [-0.93, 6.84, 31.91], [-2.83, 5.12, 32.07], [-8.52, 2.82, 7.39], [0.94, 4.54, 7.6], [-8.52, 2.26, 9.86], [-10.41, 0.55, 10.07], [-8.52, 4.04, 12.9], [0.95, 2.34, 13.17], [-8.52, 0.05, 15.4], [-10.41, 1.75, 15.67], [-8.52, 2.82, 18.35], [0.95, 4.52, 18.62], [-8.52, 2.23, 20.85], [-10.41, 0.53, 21.12], [-8.52, 4.04, 23.81], [0.95, 2.34, 24.07], [-8.52, 0.05, 26.3], [-10.41, 1.75, 26.57], [-8.51, 2.83, 29.42], [0.95, 4.54, 29.61], [-8.51, 2.26, 31.9], [-10.37, 0.51, 32.07], [2.83, 7.39, 7.39], [0.94, 9.11, 7.6], [-8.52, 6.83, 9.86], [0.94, 5.12, 10.07], [2.84, 8.61, 12.9], [0.95, 6.91, 13.17], [-8.52, 4.62, 15.4], [0.95, 6.33, 15.67], [2.84, 7.39, 18.35], [0.95, 9.09, 18.62], [-8.52, 6.81, 20.85], [0.95, 5.1, 21.12], [2.84, 8.61, 23.81], [0.95, 6.91, 24.07], [-8.52, 4.62, 26.3], [0.95, 6.33, 26.57], [2.85, 7.41, 29.36], [0.96, 9.13, 29.57], [2.85, 6.88, 31.85], [0.97, 5.12, 32.09], [-7.49, 0.59, 56.6], [-7.85, 8.17, 56.61], [-1.79, 2.49, 56.3], [-4.11, 1.68, 56.3], [-8.62, 2.09, 55.17], [-0.66, 0.71, 54.95], [-5.22, 3.46, 54.94], [-0.11, 8.94, 54.69], [-10.04, 0.95, 53.54], [-7.21, 3.24, 53.53], [-1.92, 8.85, 53.22], [1.71, 9.04, 53.23], [-1.17, 2.23, 50.53], [-4.72, 1.95, 50.52], [-8.15, 0.95, 50.29], [-7.21, 7.81, 50.29], [-2.94, 2.09, 49.02], [-6.18, 1.16, 48.83], [2.18, 7.58, 48.83], [-7.68, 4.38, 48.66], [-1.29, 8.56, 47.42], [-2.72, 0.19, 47.43], [-10.71, 1.29, 47.2], [-6.53, 2.9, 47.21], [-7.47, 0.61, 44.6], [-7.88, 8.14, 44.59], [-1.77, 2.48, 44.37], [-4.12, 1.7, 44.37], [-8.62, 2.08, 43.14], [-0.67, 0.73, 42.97], [-5.24, 3.45, 42.96], [-0.12, 8.94, 42.77], [-10.06, 0.95, 41.52], [-7.21, 3.24, 41.51], [-1.9, 8.81, 41.26], [1.66, 9.09, 41.27], [-1.15, 2.23, 38.58], [-4.76, 1.97, 38.59], [-8.17, 0.96, 38.3], [-7.22, 7.81, 38.29], [-2.96, 2.1, 37.1], [-6.18, 1.18, 36.88], [2.17, 7.58, 36.85], [-7.68, 4.38, 36.66], [-1.29, 8.57, 35.48], [-2.74, 0.22, 35.49], [-10.73, 1.29, 35.23], [-6.53, 2.89, 35.22], [-5.59, 5.16, 56.6], [-9.75, 3.59, 56.61], [0.1, 7.06, 56.3], [-2.21, 6.25, 56.3], [-6.73, 6.67, 55.17], [1.23, 5.28, 54.95], [-3.33, 8.04, 54.94], [-2.0, 4.37, 54.69], [-8.14, 5.53, 53.54], [-5.32, 7.81, 53.53], [-3.81, 4.28, 53.22], [-0.18, 4.47, 53.23], [0.73, 6.8, 50.53], [-2.83, 6.52, 50.52], [-6.26, 5.52, 50.29], [-9.1, 3.24, 50.29], [-1.05, 6.66, 49.02], [-4.29, 5.74, 48.83], [0.29, 3.01, 48.83], [-5.79, 8.95, 48.66], [-3.18, 3.99, 47.42], [-0.83, 4.76, 47.43], [-8.82, 5.86, 47.2], [-4.63, 7.47, 47.21], [-5.58, 5.18, 44.6], [-9.77, 3.57, 44.59], [0.12, 7.05, 44.37], [-2.23, 6.27, 44.37], [-6.73, 6.65, 43.14], [1.22, 5.3, 42.97], [-3.34, 8.02, 42.96], [-2.01, 4.37, 42.77], [-8.17, 5.52, 41.52], [-5.32, 7.81, 41.51], [-3.79, 4.24, 41.26], [-0.23, 4.51, 41.27], [0.74, 6.77, 38.55], [-2.85, 6.56, 38.57], [-6.27, 5.52, 38.29], [-9.1, 3.24, 38.28], [-1.07, 6.67, 37.06], [-4.29, 5.76, 36.87], [0.27, 3.03, 36.86], [-5.79, 8.95, 36.67], [-3.19, 3.98, 35.48], [-0.86, 4.78, 35.47], [-8.79, 5.87, 35.2], [-4.65, 7.47, 35.22]], "relaxed_positions_A": [[-4.74, 2.82, 7.39], [-6.63, 4.54, 7.6], [-4.73, 2.26, 9.86], [-6.63, 0.55, 10.07], [-4.73, 4.04, 12.9], [-6.62, 2.34, 13.17], [-4.73, 0.05, 15.4], [-6.62, 1.75, 15.67], [-4.73, 2.82, 18.35], [-6.62, 4.52, 18.62], [-4.73, 2.23, 20.85], [-6.62, 0.53, 21.12], [-4.73, 4.04, 23.81], [-6.62, 2.34, 24.07], [-4.73, 0.05, 26.3], [-6.62, 1.75, 26.57], [-4.73, 2.81, 29.43], [-6.62, 4.53, 29.63], [-4.72, 2.24, 31.92], [-6.63, 0.54, 32.1], [-4.74, 7.39, 7.39], [-6.63, 9.11, 7.6], [-4.73, 6.83, 9.86], [-6.63, 5.12, 10.07], [-4.73, 8.61, 12.9], [-6.62, 6.91, 13.17], [-4.73, 4.62, 15.4], [-6.62, 6.33, 15.67], [-4.73, 7.39, 18.35], [-6.62, 9.09, 18.62], [-4.73, 6.81, 20.85], [-6.62, 5.1, 21.12], [-4.73, 8.61, 23.81], [-6.62, 6.91, 24.07], [-4.73, 4.62, 26.3], [-6.62, 6.33, 26.57], [-4.71, 7.42, 29.3], [-6.62, 9.12, 29.55], [-4.72, 6.83, 31.78], [-6.62, 5.15, 32.08], [-0.95, 2.82, 7.39], [-2.84, 4.54, 7.6], [-0.95, 2.26, 9.86], [-2.84, 0.55, 10.07], [-0.95, 4.04, 12.9], [-2.84, 2.34, 13.17], [-0.95, 0.05, 15.4], [-2.84, 1.75, 15.67], [-0.95, 2.82, 18.35], [-2.84, 4.52, 18.62], [-0.95, 2.23, 20.85], [-2.84, 0.53, 21.12], [-0.95, 4.04, 23.81], [-2.84, 2.34, 24.07], [-0.95, 0.05, 26.3], [-2.84, 1.75, 26.57], [-0.93, 2.8, 29.42], [-2.82, 4.52, 29.59], [-0.94, 2.23, 31.93], [-2.83, 0.5, 32.05], [-0.95, 7.39, 7.39], [-2.84, 9.11, 7.6], [-0.95, 6.83, 9.86], [-2.84, 5.12, 10.07], [-0.95, 8.61, 12.9], [-2.84, 6.91, 13.17], [-0.95, 4.62, 15.4], [-2.84, 6.33, 15.67], [-0.95, 7.39, 18.35], [-2.84, 9.09, 18.62], [-0.95, 6.81, 20.85], [-2.84, 5.1, 21.12], [-0.95, 8.61, 23.81], [-2.84, 6.91, 24.07], [-0.95, 4.62, 26.3], [-2.84, 6.33, 26.57], [-0.94, 7.4, 29.4], [-2.83, 9.12, 29.61], [-0.93, 6.83, 31.9], [-2.84, 5.11, 32.05], [-8.52, 2.82, 7.39], [0.94, 4.54, 7.6], [-8.52, 2.26, 9.86], [-10.41, 0.55, 10.07], [-8.52, 4.04, 12.9], [0.95, 2.34, 13.17], [-8.52, 0.05, 15.4], [-10.41, 1.75, 15.67], [-8.52, 2.82, 18.35], [0.95, 4.52, 18.62], [-8.52, 2.23, 20.85], [-10.41, 0.53, 21.12], [-8.52, 4.04, 23.81], [0.95, 2.34, 24.07], [-8.52, 0.05, 26.3], [-10.41, 1.75, 26.57], [-8.51, 2.82, 29.39], [0.94, 4.53, 29.59], [-8.52, 2.26, 31.88], [-10.38, 0.51, 32.05], [2.83, 7.39, 7.39], [0.94, 9.11, 7.6], [-8.52, 6.83, 9.86], [0.94, 5.12, 10.07], [2.84, 8.61, 12.9], [0.95, 6.91, 13.17], [-8.52, 4.62, 15.4], [0.95, 6.33, 15.67], [2.84, 7.39, 18.35], [0.95, 9.09, 18.62], [-8.52, 6.81, 20.85], [0.95, 5.1, 21.12], [2.84, 8.61, 23.81], [0.95, 6.91, 24.07], [-8.52, 4.62, 26.3], [0.95, 6.33, 26.57], [2.85, 7.41, 29.33], [0.95, 9.12, 29.55], [2.84, 6.86, 31.82], [0.97, 5.11, 32.06], [-7.49, 0.6, 56.57], [-7.85, 8.18, 56.58], [-1.79, 2.5, 56.27], [-4.11, 1.69, 56.27], [-8.62, 2.11, 55.14], [-0.66, 0.72, 54.92], [-5.23, 3.48, 54.91], [-0.11, 8.96, 54.66], [-10.04, 0.97, 53.5], [-7.21, 3.25, 53.5], [-1.92, 8.86, 53.19], [1.71, 9.05, 53.2], [-1.17, 2.24, 50.5], [-4.72, 1.96, 50.49], [-8.15, 0.96, 50.26], [-7.21, 7.82, 50.26], [-2.94, 2.1, 48.99], [-6.18, 1.18, 48.8], [2.18, 7.59, 48.8], [-7.68, 4.39, 48.63], [-1.29, 8.57, 47.39], [-2.72, 0.2, 47.4], [-10.71, 1.3, 47.16], [-6.53, 2.91, 47.17], [-7.47, 0.62, 44.57], [-7.88, 8.15, 44.56], [-1.77, 2.49, 44.34], [-4.12, 1.71, 44.34], [-8.62, 2.09, 43.11], [-0.67, 0.74, 42.93], [-5.24, 3.46, 42.93], [-0.12, 8.95, 42.74], [-10.06, 0.96, 41.49], [-7.21, 3.25, 41.48], [-1.9, 8.82, 41.23], [1.66, 9.1, 41.24], [-1.14, 2.24, 38.57], [-4.78, 1.98, 38.56], [-8.17, 0.97, 38.28], [-7.2, 7.8, 38.29], [-2.96, 2.11, 37.09], [-6.19, 1.17, 36.84], [2.19, 7.59, 36.85], [-7.68, 4.37, 36.64], [-1.28, 8.57, 35.45], [-2.73, 0.22, 35.48], [-10.75, 1.31, 35.22], [-6.52, 2.89, 35.2], [-5.59, 5.17, 56.57], [-9.75, 3.61, 56.58], [0.1, 7.07, 56.27], [-2.21, 6.26, 56.27], [-6.73, 6.68, 55.14], [1.23, 5.29, 54.92], [-3.33, 8.05, 54.91], [-2.0, 4.38, 54.66], [-8.14, 5.54, 53.5], [-5.32, 7.82, 53.5], [-3.82, 4.29, 53.19], [-0.18, 4.48, 53.2], [0.73, 6.81, 50.5], [-2.83, 6.53, 50.49], [-6.26, 5.54, 50.26], [-9.1, 3.25, 50.26], [-1.05, 6.67, 48.99], [-4.29, 5.75, 48.8], [0.29, 3.02, 48.8], [-5.79, 8.96, 48.63], [-3.18, 4.0, 47.39], [-0.83, 4.77, 47.4], [-8.82, 5.87, 47.16], [-4.63, 7.48, 47.17], [-5.58, 5.19, 44.57], [-9.77, 3.58, 44.56], [0.12, 7.06, 44.34], [-2.23, 6.28, 44.34], [-6.73, 6.66, 43.11], [1.22, 5.31, 42.93], [-3.34, 8.03, 42.93], [-2.01, 4.38, 42.74], [-8.17, 5.53, 41.49], [-5.32, 7.82, 41.48], [-3.79, 4.25, 41.23], [-0.23, 4.53, 41.24], [0.75, 6.78, 38.54], [-2.87, 6.56, 38.54], [-6.27, 5.53, 38.28], [-9.1, 3.24, 38.28], [-1.06, 6.67, 37.05], [-4.3, 5.75, 36.84], [0.28, 3.04, 36.86], [-5.8, 8.96, 36.65], [-3.19, 3.98, 35.46], [-0.85, 4.78, 35.45], [-8.81, 5.88, 35.2], [-4.67, 7.46, 35.2]], "largest_force_eV_per_A": 0.017}, "run_times": ["structure search with the learned potential PET-MAD and D3 (216 atoms): 323 s on 16 vCPUs (AMD EPYC).", "r²SCAN+rVV10 potentials and edges of a bulk crystal in our DFT code, 2 runs (8 to 24 atoms): 7 to 32 s each on 16 vCPUs (AMD EPYC, Intel Xeon).", "HSE06 band edges of a bulk crystal in our DFT code (8 atoms): 10 s on 16 vCPUs (AMD EPYC).", "HSE06 band edges of a bulk crystal in our DFT code (24 atoms): 33 s on 60 vCPUs (Intel Xeon).", "r²SCAN+rVV10 relaxation of a slab in our DFT code, 3 runs (96 to 216 atoms): 79 to 2,240 s each on 16 vCPUs (AMD EPYC, Intel Xeon).", "r²SCAN+rVV10 single point of a slab in our DFT code, 3 runs (96 to 216 atoms): 52 to 320 s each on 16 vCPUs (AMD EPYC)."]}